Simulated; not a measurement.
{"series": "On metals with an adatom, a metal atom takes 3 HCOO", "what_changes": "the surface", "about": "These values are gathered from the members' own records, and the series may have further members that aren't given here. A pair of members is compared in the methods that have both. The methods disagree on it if two put it in opposite orders, each by more than any stated margin, and it's otherwise too close to tell if one is within that margin. Signs are counted likewise. A percentage is null where the mean size is within the margin. Agreement between methods doesn't show that they're right.", "quantities": [{"quantity": "the energy to take up the last ligand from its acid, in eV", "methods_and_checks": ["A model of a step in thermal atomic layer etching. Materials and reagents are varied systematically, so this pair needn't be a known or workable etch. Each value is the energy of its equation's right side less the left, so a large positive one is a very unfavourable step. What isn't in square brackets is a gas. Each gas is the one written molecule, though some would condense or form dimers, as those of Al and Ga do strongly. Plane-wave PAW DFT, with no zero-point terms. Learned potentials proposed the structures, r²SCAN+rVV10 converged them, and any other method is a single point on those. RPBE has no dispersion term, so can put a state that dispersion binds, as it does a large adsorbed molecule, far too high. This sort of step hasn't been checked against measurements on surfaces."], "members": [{"member": "Ir(111) with an adatom", "note": "[Ir with 2 HCOO] + HCOOH → [Ir with 3 HCOO] + 0.5 H₂. By a learned potential, the surface with 3 HCOO on its Ir atom is metastable by about 0.7 eV.", "r²SCAN+rVV10": -0.92, "rev-vdW-DF2": -0.69, "RPBE": 0.08}, {"member": "Mo(110) with an adatom", "note": "[Mo with 2 HCOO] + HCOOH → [Mo with 3 HCOO] + 0.5 H₂. A ligand's carbon atoms bond to the terrace. The surface has reduced one HCOO or more, by their Bader charges. By a learned potential, the surface with 3 HCOO on its Mo atom is metastable by about 1.3 eV.", "r²SCAN+rVV10": -1.82, "rev-vdW-DF2": -1.6, "RPBE": -0.74}, {"member": "Rh(111) with an adatom", "note": "[Rh with 2 HCOO] + HCOOH → [Rh with 3 HCOO] + 0.5 H₂. By a learned potential, the surface with 3 HCOO on its Rh atom is metastable by about 0.2 eV. Its own record lists a doubt.", "r²SCAN+rVV10": -0.88, "rev-vdW-DF2": -0.5, "RPBE": 0.59}, {"member": "Ru(0001) with an adatom", "note": "[Ru with 2 HCOO] + HCOOH → [Ru with 3 HCOO] + 0.5 H₂. By DFT, the surface with 3 HCOO on its Ru atom is metastable by about 0.6 eV. Its own record lists a doubt.", "r²SCAN+rVV10": -0.73, "rev-vdW-DF2": -0.62, "RPBE": 0.07}], "agreement": {"margin": 0.03, "all methods but RPBE": {"on_each_member's_sign": {"agree": 4, "disagree": 0}, "on_each_pair's_order": {"agree": 5, "disagree": 1}}, "all methods": {"on_each_member's_sign": {"agree": 1, "disagree": 3}, "on_each_pair's_order": {"agree": 4, "disagree": 1, "too_close_to_tell": 1}}, "rev-vdW-DF2 against r²SCAN+rVV10": {"on_each_member's_sign": {"agree": 4, "disagree": 0}, "on_each_pair's_order": {"agree": 5, "disagree": 1}, "mean_difference": 0.235, "mean_absolute_difference_as_percent_of_the_mean_size": 21.6, "mean_absolute_difference_in_changes_between_members_as_percent_of_their_mean_size": 24.8}, "RPBE against r²SCAN+rVV10": {"on_each_member's_sign": {"agree": 1, "disagree": 3}, "on_each_pair's_order": {"agree": 4, "disagree": 1, "too_close_to_tell": 1}, "mean_difference": 1.09, "mean_absolute_difference_as_percent_of_the_mean_size": 100.0, "mean_absolute_difference_in_changes_between_members_as_percent_of_their_mean_size": 63.1}}}, {"quantity": "the energy for the atom to leave with its ligands, in eV", "methods_and_checks": ["A model of a step in thermal atomic layer etching. Materials and reagents are varied systematically, so this pair needn't be a known or workable etch. Each value is the energy of its equation's right side less the left, so a large positive one is a very unfavourable step. What isn't in square brackets is a gas. Each gas is the one written molecule, though some would condense or form dimers, as those of Al and Ga do strongly. Plane-wave PAW DFT, with no zero-point terms. Learned potentials proposed the structures, r²SCAN+rVV10 converged them, and any other method is a single point on those. RPBE has no dispersion term, so can put a state that dispersion binds, as it does a large adsorbed molecule, far too high. This sort of step hasn't been checked against measurements on surfaces."], "members": [{"member": "Ir(111) with an adatom", "note": "[Ir with 3 HCOO] → [flat surface] + Ir(HCOO)₃. By a learned potential, the surface with 3 HCOO on its Ir atom is metastable by about 0.7 eV.", "r²SCAN+rVV10": 4.72, "rev-vdW-DF2": 4.14, "RPBE": 2.22}, {"member": "Mo(110) with an adatom", "note": "[Mo with 3 HCOO] → [flat surface] + Mo(HCOO)₃. A ligand's carbon atoms bond to the terrace. The surface has reduced one HCOO or more, by their Bader charges. By a learned potential, the surface with 3 HCOO on its Mo atom is metastable by about 1.3 eV.", "r²SCAN+rVV10": 6.28, "rev-vdW-DF2": 6.3, "RPBE": 3.64}, {"member": "Rh(111) with an adatom", "note": "[Rh with 3 HCOO] → [flat surface] + Rh(HCOO)₃. By a learned potential, the surface with 3 HCOO on its Rh atom is metastable by about 0.2 eV. Its own record lists a doubt.", "r²SCAN+rVV10": 3.85, "rev-vdW-DF2": 3.19, "RPBE": 1.16}, {"member": "Ru(0001) with an adatom", "note": "[Ru with 3 HCOO] → [flat surface] + Ru(HCOO)₃. By DFT, the surface with 3 HCOO on its Ru atom is metastable by about 0.6 eV. Its own record lists a doubt.", "r²SCAN+rVV10": 4.19, "rev-vdW-DF2": 3.96, "RPBE": 2.01}], "agreement": {"margin": 0.03, "all methods but RPBE": {"on_each_member's_sign": {"agree": 4, "disagree": 0}, "on_each_pair's_order": {"agree": 6, "disagree": 0}}, "all methods": {"on_each_member's_sign": {"agree": 4, "disagree": 0}, "on_each_pair's_order": {"agree": 6, "disagree": 0}}, "rev-vdW-DF2 against r²SCAN+rVV10": {"on_each_member's_sign": {"agree": 4, "disagree": 0}, "on_each_pair's_order": {"agree": 6, "disagree": 0}, "mean_difference": -0.363, "mean_absolute_difference_as_percent_of_the_mean_size": 7.8, "mean_absolute_difference_in_changes_between_members_as_percent_of_their_mean_size": 30.6}, "RPBE against r²SCAN+rVV10": {"on_each_member's_sign": {"agree": 4, "disagree": 0}, "on_each_pair's_order": {"agree": 6, "disagree": 0}, "mean_difference": -2.5, "mean_absolute_difference_as_percent_of_the_mean_size": 52.6, "mean_absolute_difference_in_changes_between_members_as_percent_of_their_mean_size": 21.4}}}, {"quantity": "the energy of the whole removal from this site, in eV", "methods_and_checks": ["A model of a step in thermal atomic layer etching. Materials and reagents are varied systematically, so this pair needn't be a known or workable etch. Each value is the energy of its equation's right side less the left, so a large positive one is a very unfavourable step. What isn't in square brackets is a gas. Each gas is the one written molecule, though some would condense or form dimers, as those of Al and Ga do strongly. Plane-wave PAW DFT, with no zero-point terms. Learned potentials proposed the structures, r²SCAN+rVV10 converged them, and any other method is a single point on those. RPBE has no dispersion term, so can put a state that dispersion binds, as it does a large adsorbed molecule, far too high. This sort of step hasn't been checked against measurements on surfaces."], "members": [{"member": "Ir(111) with an adatom", "note": "[surface] + 3 HCOOH → [flat surface] + Ir(HCOO)₃ + 1.5 H₂.", "r²SCAN+rVV10": 0.89, "rev-vdW-DF2": 1.06, "RPBE": 1.36}, {"member": "Mo(110) with an adatom", "note": "[surface] + 3 HCOOH → [flat surface] + Mo(HCOO)₃ + 1.5 H₂.", "r²SCAN+rVV10": -0.52, "rev-vdW-DF2": 0.19, "RPBE": 0.23}, {"member": "Rh(111) with an adatom", "note": "[surface] + 3 HCOOH → [flat surface] + Rh(HCOO)₃ + 1.5 H₂. Its own record lists a doubt.", "r²SCAN+rVV10": 0.52, "rev-vdW-DF2": 0.63, "RPBE": 1.07}, {"member": "Ru(0001) with an adatom", "note": "[surface] + 3 HCOOH → [flat surface] + Ru(HCOO)₃ + 1.5 H₂. Its own record lists a doubt.", "r²SCAN+rVV10": 0.58, "rev-vdW-DF2": 0.89, "RPBE": 1.07}], "agreement": {"margin": 0.03, "all methods but RPBE": {"on_each_member's_sign": {"agree": 3, "disagree": 1}, "on_each_pair's_order": {"agree": 6, "disagree": 0}}, "all methods": {"on_each_member's_sign": {"agree": 3, "disagree": 1}, "on_each_pair's_order": {"agree": 5, "disagree": 0, "too_close_to_tell": 1}}, "rev-vdW-DF2 against r²SCAN+rVV10": {"on_each_member's_sign": {"agree": 3, "disagree": 1}, "on_each_pair's_order": {"agree": 6, "disagree": 0}, "mean_difference": 0.325, "mean_absolute_difference_as_percent_of_the_mean_size": 51.8, "mean_absolute_difference_in_changes_between_members_as_percent_of_their_mean_size": 45.2}, "RPBE against r²SCAN+rVV10": {"on_each_member's_sign": {"agree": 3, "disagree": 1}, "on_each_pair's_order": {"agree": 5, "disagree": 0, "too_close_to_tell": 1}, "mean_difference": 0.565, "mean_absolute_difference_as_percent_of_the_mean_size": 90.0, "mean_absolute_difference_in_changes_between_members_as_percent_of_their_mean_size": 21.0}}}, {"quantity": "the energy of the whole removal from the bulk crystal, in eV", "methods_and_checks": ["A model of a step in thermal atomic layer etching. Materials and reagents are varied systematically, so this pair needn't be a known or workable etch. Each value is the energy of its equation's right side less the left, so a large positive one is a very unfavourable step. What isn't in square brackets is a gas. Each gas is the one written molecule, though some would condense or form dimers, as those of Al and Ga do strongly. Plane-wave PAW DFT, with no zero-point terms. Learned potentials proposed the structures, r²SCAN+rVV10 converged them, and any other method is a single point on those. RPBE has no dispersion term, so can put a state that dispersion binds, as it does a large adsorbed molecule, far too high. This sort of step hasn't been checked against measurements on surfaces."], "members": [{"member": "Ir(111) with an adatom", "note": "[Ir's share of the crystal] + 3 HCOOH → Ir(HCOO)₃ + 1.5 H₂. It doesn't depend on the face.", "r²SCAN+rVV10": 3.03, "rev-vdW-DF2": 3.05, "RPBE": 3.15}, {"member": "Mo(110) with an adatom", "note": "[Mo's share of the crystal] + 3 HCOOH → Mo(HCOO)₃ + 1.5 H₂. It doesn't depend on the face.", "r²SCAN+rVV10": 0.42, "rev-vdW-DF2": 1.07, "RPBE": 1.0}, {"member": "Rh(111) with an adatom", "note": "[Rh's share of the crystal] + 3 HCOOH → Rh(HCOO)₃ + 1.5 H₂. It doesn't depend on the face. Its own record lists a doubt.", "r²SCAN+rVV10": 2.11, "rev-vdW-DF2": 2.25, "RPBE": 2.37}, {"member": "Ru(0001) with an adatom", "note": "[Ru's share of the crystal] + 3 HCOOH → Ru(HCOO)₃ + 1.5 H₂. It doesn't depend on the face. Its own record lists a doubt.", "r²SCAN+rVV10": 2.31, "rev-vdW-DF2": 2.62, "RPBE": 2.66}], "agreement": {"margin": 0.03, "all methods but RPBE": {"on_each_member's_sign": {"agree": 4, "disagree": 0}, "on_each_pair's_order": {"agree": 6, "disagree": 0}}, "all methods": {"on_each_member's_sign": {"agree": 4, "disagree": 0}, "on_each_pair's_order": {"agree": 6, "disagree": 0}}, "rev-vdW-DF2 against r²SCAN+rVV10": {"on_each_member's_sign": {"agree": 4, "disagree": 0}, "on_each_pair's_order": {"agree": 6, "disagree": 0}, "mean_difference": 0.28, "mean_absolute_difference_as_percent_of_the_mean_size": 14.2, "mean_absolute_difference_in_changes_between_members_as_percent_of_their_mean_size": 25.7}, "RPBE against r²SCAN+rVV10": {"on_each_member's_sign": {"agree": 4, "disagree": 0}, "on_each_pair's_order": {"agree": 6, "disagree": 0}, "mean_difference": 0.328, "mean_absolute_difference_as_percent_of_the_mean_size": 16.6, "mean_absolute_difference_in_changes_between_members_as_percent_of_their_mean_size": 18.3}}}]}